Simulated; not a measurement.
{"series": "Clusters of 3 atoms on hydroxylated monoclinic HfO₂(-111), with 2.3 terminal OH and 2.3 bridging OH per nm²", "what_changes": "the metal", "about": "These values are gathered from the members' own records, and the series may have further members that aren't given here. A pair of members is compared in the methods that have both. The methods disagree on it if two put it in opposite orders, each by more than any stated margin, and it's otherwise too close to tell if one is within that margin. Signs are counted likewise. A percentage is null where the mean size is within the margin. Agreement between methods doesn't show that they're right.", "quantities": [{"quantity": "heaped less flat, for the whole cluster (positive if flat is lower), in eV", "methods_and_checks": ["Slab DFT in our DFT code, on the lowest flat and heaped clusters that a search with learned potentials and DFT found. Each semilocal method relaxed those, and any hybrid's or VASP's values are single points. A positive binding is a gain. One that breaks or much stretches a bond of the slab counts as reacted, and is used only where no other was found, or where most clusters react. A cluster is heaped if an atom sits on top of others, or stands over 1.2 Å above one and clearly further from the slab, so an upright one counts. Any other is called flat, and can be tilted, puckered or even three-dimensional. Either may be a saddle. This method missed our own marks against measurements. In r²SCAN+rVV10, dimers' binding on metals had a median error of 47% (0.09 eV; always guessing the measured median gives 34%), too strong in 6 of 14, with the right sign in 10 of 11 changes over 0.1 eV. Lone atoms' binding, nearly all on metals, had a median error of 26% (0.53 eV; always guessing the measured median gives 15%), too strong in 21 of 26, with the right sign in 48 of 62 changes over 0.1 eV. Whether the flat cluster of six is the lower gave the observed wetting in 50 of 59 pairs, and wrongly said 'wets' in 9 and 'does not wet' in 0, while guessing that metals alone are wetted gets 50. No nitride, silica or passivated face was among these. The search can miss a form's lowest cluster, and the slab, its mesh or a sheet's cell can be too small. A search of twice the effort from another seed, on 25 random pairs whose surface mostly stays intact, ended over 0.1 eV lower for 8 of 129 structures and as much higher for 1 (by at most 1.2 eV, or 11% of that one's binding against free atoms). It found 6 forms that the first hadn't, and missed 3. With a denser mesh (and a metal one layer thicker) or a wider sheet, the binding per atom of 12 clusters of four against free atoms moved by at most 0.09 eV (2%). Heaped less flat moved by at most 0.11 eV (10% of its mean size), but for one case whose new search missed the lowest heap, by 2.0 eV."], "members": [{"member": "Ag", "r²SCAN+rVV10": 0.33, "PBEsol": 0.17, "rev-vdW-DF2": 0.2}, {"member": "Al", "note": "A reacted structure lies 1.7 eV lower in r²SCAN+rVV10. Its own record lists doubts.", "r²SCAN+rVV10": 0.18, "PBEsol": 0.08, "rev-vdW-DF2": 0.13}, {"member": "Au", "r²SCAN+rVV10": 0.71, "PBEsol": 0.41, "rev-vdW-DF2": 0.57}, {"member": "Bi", "r²SCAN+rVV10": -0.02, "PBEsol": -0.02, "rev-vdW-DF2": -0.03}, {"member": "Co", "note": "A reacted structure lies 0.6 eV lower in r²SCAN+rVV10. Its own record lists doubts.", "r²SCAN+rVV10": 0.73, "PBEsol": 0.47, "rev-vdW-DF2": 0.47}, {"member": "Cu", "note": "Its own record lists doubts.", "r²SCAN+rVV10": 0.47, "PBEsol": 0.35, "rev-vdW-DF2": 0.24}, {"member": "Fe", "note": "A reacted structure lies 1.1 eV lower in r²SCAN+rVV10. Its own record lists doubts.", "r²SCAN+rVV10": 0.76, "PBEsol": 0.68, "rev-vdW-DF2": 0.69}, {"member": "In", "r²SCAN+rVV10": 0.34, "PBEsol": 0.22, "rev-vdW-DF2": 0.23}, {"member": "Mg", "note": "Its own record lists doubts.", "r²SCAN+rVV10": 0.89, "PBEsol": 0.65, "rev-vdW-DF2": 0.58}, {"member": "Mn", "note": "Its own record lists doubts.", "r²SCAN+rVV10": 0.75, "rev-vdW-DF2": 0.65}, {"member": "Mo", "note": "Its own record lists doubts.", "r²SCAN+rVV10": 0.63, "rev-vdW-DF2": 0.53}, {"member": "Nb", "note": "A reacted structure lies 1.6 eV lower in r²SCAN+rVV10. Its own record lists doubts.", "r²SCAN+rVV10": 0.75, "rev-vdW-DF2": 0.73}, {"member": "Ni", "note": "A reacted structure lies 0.7 eV lower in r²SCAN+rVV10. Its own record lists doubts.", "r²SCAN+rVV10": 0.35, "rev-vdW-DF2": 0.14}, {"member": "Pd", "note": "Its own record lists doubts.", "r²SCAN+rVV10": 0.2, "PBEsol": -0.05, "rev-vdW-DF2": -0.08}, {"member": "Pt", "note": "Its own record lists doubts.", "r²SCAN+rVV10": -0.16, "PBEsol": -0.12, "rev-vdW-DF2": -0.28}, {"member": "Rh", "note": "A reacted structure lies 0.3 eV lower in r²SCAN+rVV10. Its own record lists doubts.", "r²SCAN+rVV10": 0.35, "PBEsol": -0.04, "rev-vdW-DF2": -0.01}, {"member": "Ru", "note": "Its own record lists doubts.", "r²SCAN+rVV10": 0.35, "PBEsol": 0.15, "rev-vdW-DF2": 0.1}, {"member": "Sb", "r²SCAN+rVV10": 0.04, "PBEsol": 0.04, "rev-vdW-DF2": 0.02}, {"member": "W", "note": "A reacted structure lies 0.3 eV lower in r²SCAN+rVV10. Its own record lists doubts.", "r²SCAN+rVV10": 0.76, "rev-vdW-DF2": 0.6}, {"member": "Zn", "r²SCAN+rVV10": 0.13, "PBEsol": 0.01, "rev-vdW-DF2": 0.03}], "agreement": {"margin": 0.05, "all methods": {"on_each_member's_sign": {"agree": 15, "disagree": 1, "too_close_to_tell": 4}, "on_each_pair's_order": {"agree": 139, "disagree": 9, "too_close_to_tell": 42}}, "rev-vdW-DF2 against r²SCAN+rVV10": {"on_each_member's_sign": {"agree": 15, "disagree": 1, "too_close_to_tell": 4}, "on_each_pair's_order": {"agree": 142, "disagree": 7, "too_close_to_tell": 41}, "mean_difference": -0.152, "mean_absolute_difference_as_percent_of_the_mean_size": 34.0, "mean_absolute_difference_in_changes_between_members_as_percent_of_their_mean_size": 33.3}, "PBEsol against r²SCAN+rVV10": {"on_each_member's_sign": {"agree": 10, "disagree": 0, "too_close_to_tell": 5}, "on_each_pair's_order": {"agree": 82, "disagree": 4, "too_close_to_tell": 19}, "mean_difference": -0.153, "mean_absolute_difference_as_percent_of_the_mean_size": 42.0, "mean_absolute_difference_in_changes_between_members_as_percent_of_their_mean_size": 39.0}}}, {"quantity": "binding per atom, against lone adatoms, in eV", "methods_and_checks": ["Slab DFT in our DFT code, on the lowest flat and heaped clusters that a search with learned potentials and DFT found. Each semilocal method relaxed those, and any hybrid's or VASP's values are single points. A positive binding is a gain. One that breaks or much stretches a bond of the slab counts as reacted, and is used only where no other was found, or where most clusters react. A cluster is heaped if an atom sits on top of others, or stands over 1.2 Å above one and clearly further from the slab, so an upright one counts. Any other is called flat, and can be tilted, puckered or even three-dimensional. Either may be a saddle. This method missed our own marks against measurements. In r²SCAN+rVV10, dimers' binding on metals had a median error of 47% (0.09 eV; always guessing the measured median gives 34%), too strong in 6 of 14, with the right sign in 10 of 11 changes over 0.1 eV. Lone atoms' binding, nearly all on metals, had a median error of 26% (0.53 eV; always guessing the measured median gives 15%), too strong in 21 of 26, with the right sign in 48 of 62 changes over 0.1 eV. Whether the flat cluster of six is the lower gave the observed wetting in 50 of 59 pairs, and wrongly said 'wets' in 9 and 'does not wet' in 0, while guessing that metals alone are wetted gets 50. No nitride, silica or passivated face was among these. The search can miss a form's lowest cluster, and the slab, its mesh or a sheet's cell can be too small. A search of twice the effort from another seed, on 25 random pairs whose surface mostly stays intact, ended over 0.1 eV lower for 8 of 129 structures and as much higher for 1 (by at most 1.2 eV, or 11% of that one's binding against free atoms). It found 6 forms that the first hadn't, and missed 3. With a denser mesh (and a metal one layer thicker) or a wider sheet, the binding per atom of 12 clusters of four against free atoms moved by at most 0.09 eV (2%). Heaped less flat moved by at most 0.11 eV (10% of its mean size), but for one case whose new search missed the lowest heap, by 2.0 eV."], "members": [{"member": "Ag", "r²SCAN+rVV10": 0.88, "PBEsol": 0.96, "rev-vdW-DF2": 0.84}, {"member": "Al", "note": "A reacted structure lies 1.7 eV lower in r²SCAN+rVV10. Its own record lists doubts.", "r²SCAN+rVV10": 0.15, "PBEsol": 0.26, "rev-vdW-DF2": 0.17}, {"member": "Au", "r²SCAN+rVV10": 1.07, "PBEsol": 1.17, "rev-vdW-DF2": 1.03}, {"member": "Bi", "r²SCAN+rVV10": 1.21, "PBEsol": 1.42, "rev-vdW-DF2": 1.29}, {"member": "Co", "note": "A reacted structure lies 0.6 eV lower in r²SCAN+rVV10. Its own record lists doubts.", "r²SCAN+rVV10": 0.78, "PBEsol": 0.61, "rev-vdW-DF2": 0.63}, {"member": "Cu", "note": "Its own record lists doubts.", "r²SCAN+rVV10": 0.94, "PBEsol": 0.98, "rev-vdW-DF2": 0.95}, {"member": "Fe", "note": "A reacted structure lies 1.1 eV lower in r²SCAN+rVV10. Its own record lists doubts.", "r²SCAN+rVV10": 0.64, "PBEsol": 1.15, "rev-vdW-DF2": 1.07}, {"member": "In", "r²SCAN+rVV10": 0.21, "PBEsol": 0.31, "rev-vdW-DF2": 0.23}, {"member": "Ir", "note": "The surface reacts, and a lower structure may well have been missed.", "r²SCAN+rVV10": 0.67, "PBEsol": 0.87, "rev-vdW-DF2": 0.83}, {"member": "Mg", "note": "Its own record lists doubts.", "r²SCAN+rVV10": 0.31, "PBEsol": 0.3, "rev-vdW-DF2": 0.21}, {"member": "Mn", "note": "Its own record lists doubts.", "r²SCAN+rVV10": 0.47, "rev-vdW-DF2": 0.66}, {"member": "Mo", "note": "Its own record lists doubts.", "r²SCAN+rVV10": 1.61, "PBEsol": 1.91, "rev-vdW-DF2": 1.91}, {"member": "Nb", "note": "A reacted structure lies 1.6 eV lower in r²SCAN+rVV10. Its own record lists doubts.", "r²SCAN+rVV10": 1.27, "rev-vdW-DF2": 1.66}, {"member": "Ni", "note": "A reacted structure lies 0.7 eV lower in r²SCAN+rVV10. Its own record lists doubts.", "r²SCAN+rVV10": 0.22, "rev-vdW-DF2": 0.02}, {"member": "Pd", "note": "Its own record lists doubts.", "r²SCAN+rVV10": -0.15, "PBEsol": -0.21, "rev-vdW-DF2": -0.17}, {"member": "Pt", "note": "Its own record lists doubts.", "r²SCAN+rVV10": 0.2, "PBEsol": 0.13, "rev-vdW-DF2": 0.21}, {"member": "Rh", "note": "A reacted structure lies 0.3 eV lower in r²SCAN+rVV10. Its own record lists doubts.", "r²SCAN+rVV10": 0.4, "PBEsol": 0.34, "rev-vdW-DF2": 0.37}, {"member": "Ru", "note": "Its own record lists doubts.", "r²SCAN+rVV10": 0.79, "PBEsol": 0.98, "rev-vdW-DF2": 0.93}, {"member": "Sb", "r²SCAN+rVV10": 1.29, "PBEsol": 1.48, "rev-vdW-DF2": 1.33}, {"member": "W", "note": "A reacted structure lies 0.3 eV lower in r²SCAN+rVV10. Its own record lists doubts.", "r²SCAN+rVV10": 2.02, "rev-vdW-DF2": 2.27}, {"member": "Zn", "r²SCAN+rVV10": 0.08, "PBEsol": 0.11, "rev-vdW-DF2": 0.0}], "agreement": {"margin": 0.04, "all methods": {"on_each_member's_sign": {"agree": 19, "disagree": 0, "too_close_to_tell": 2}, "on_each_pair's_order": {"agree": 183, "disagree": 8, "too_close_to_tell": 19}}, "rev-vdW-DF2 against r²SCAN+rVV10": {"on_each_member's_sign": {"agree": 19, "disagree": 0, "too_close_to_tell": 2}, "on_each_pair's_order": {"agree": 187, "disagree": 7, "too_close_to_tell": 16}, "mean_difference": 0.0657, "mean_absolute_difference_as_percent_of_the_mean_size": 17.6, "mean_absolute_difference_in_changes_between_members_as_percent_of_their_mean_size": 30.0}, "PBEsol against r²SCAN+rVV10": {"on_each_member's_sign": {"agree": 17, "disagree": 0}, "on_each_pair's_order": {"agree": 118, "disagree": 6, "too_close_to_tell": 12}, "mean_difference": 0.0994, "mean_absolute_difference_as_percent_of_the_mean_size": 21.4, "mean_absolute_difference_in_changes_between_members_as_percent_of_their_mean_size": 31.9}}}, {"quantity": "energy per atom over the bulk metal, in eV", "methods_and_checks": ["Slab DFT in our DFT code, on the lowest flat and heaped clusters that a search with learned potentials and DFT found. Each semilocal method relaxed those, and any hybrid's or VASP's values are single points. A positive binding is a gain. One that breaks or much stretches a bond of the slab counts as reacted, and is used only where no other was found, or where most clusters react. A cluster is heaped if an atom sits on top of others, or stands over 1.2 Å above one and clearly further from the slab, so an upright one counts. Any other is called flat, and can be tilted, puckered or even three-dimensional. Either may be a saddle. This method missed our own marks against measurements. In r²SCAN+rVV10, dimers' binding on metals had a median error of 47% (0.09 eV; always guessing the measured median gives 34%), too strong in 6 of 14, with the right sign in 10 of 11 changes over 0.1 eV. Lone atoms' binding, nearly all on metals, had a median error of 26% (0.53 eV; always guessing the measured median gives 15%), too strong in 21 of 26, with the right sign in 48 of 62 changes over 0.1 eV. Whether the flat cluster of six is the lower gave the observed wetting in 50 of 59 pairs, and wrongly said 'wets' in 9 and 'does not wet' in 0, while guessing that metals alone are wetted gets 50. No nitride, silica or passivated face was among these. The search can miss a form's lowest cluster, and the slab, its mesh or a sheet's cell can be too small. A search of twice the effort from another seed, on 25 random pairs whose surface mostly stays intact, ended over 0.1 eV lower for 8 of 129 structures and as much higher for 1 (by at most 1.2 eV, or 11% of that one's binding against free atoms). It found 6 forms that the first hadn't, and missed 3. With a denser mesh (and a metal one layer thicker) or a wider sheet, the binding per atom of 12 clusters of four against free atoms moved by at most 0.09 eV (2%). Heaped less flat moved by at most 0.11 eV (10% of its mean size), but for one case whose new search missed the lowest heap, by 2.0 eV."], "members": [{"member": "Ag", "r²SCAN+rVV10": 1.42, "PBEsol": 1.48, "rev-vdW-DF2": 1.31}, {"member": "Al", "note": "A reacted structure lies 1.7 eV lower in r²SCAN+rVV10. Its own record lists doubts.", "r²SCAN+rVV10": 1.14, "PBEsol": 1.24, "rev-vdW-DF2": 1.04}, {"member": "Au", "r²SCAN+rVV10": 1.47, "PBEsol": 1.54, "rev-vdW-DF2": 1.36}, {"member": "Co", "note": "A reacted structure lies 0.6 eV lower in r²SCAN+rVV10. Its own record lists doubts.", "r²SCAN+rVV10": 2.01, "PBEsol": 2.34, "rev-vdW-DF2": 2.13}, {"member": "Cu", "note": "Its own record lists doubts.", "r²SCAN+rVV10": 1.65, "PBEsol": 1.73, "rev-vdW-DF2": 1.54}, {"member": "Fe", "note": "A reacted structure lies 1.1 eV lower in r²SCAN+rVV10. Its own record lists doubts.", "r²SCAN+rVV10": 2.16, "PBEsol": 2.37, "rev-vdW-DF2": 2.15}, {"member": "Ir", "note": "The surface reacts, and a lower structure may well have been missed.", "r²SCAN+rVV10": 2.72, "PBEsol": 2.79, "rev-vdW-DF2": 2.66}, {"member": "Mg", "note": "Its own record lists doubts.", "r²SCAN+rVV10": 0.65, "PBEsol": 0.76, "rev-vdW-DF2": 0.59}, {"member": "Mo", "note": "Its own record lists doubts.", "r²SCAN+rVV10": 3.06, "PBEsol": 3.21, "rev-vdW-DF2": 3.03}, {"member": "Nb", "note": "A reacted structure lies 1.6 eV lower in r²SCAN+rVV10. Its own record lists doubts.", "r²SCAN+rVV10": 2.7, "rev-vdW-DF2": 2.69}, {"member": "Ni", "note": "A reacted structure lies 0.7 eV lower in r²SCAN+rVV10. Its own record lists doubts.", "r²SCAN+rVV10": 1.87, "rev-vdW-DF2": 1.87}, {"member": "Pd", "note": "Its own record lists doubts.", "r²SCAN+rVV10": 1.86, "PBEsol": 1.98, "rev-vdW-DF2": 1.82}, {"member": "Pt", "note": "Its own record lists doubts.", "r²SCAN+rVV10": 2.03, "PBEsol": 2.13, "rev-vdW-DF2": 1.94}, {"member": "Re", "note": "The surface reacts, and a lower structure may well have been missed.", "r²SCAN+rVV10": 3.37, "PBEsol": 3.44, "rev-vdW-DF2": 3.26}, {"member": "Rh", "note": "A reacted structure lies 0.3 eV lower in r²SCAN+rVV10. Its own record lists doubts.", "r²SCAN+rVV10": 2.54, "PBEsol": 2.9, "rev-vdW-DF2": 2.7}, {"member": "Ru", "note": "Its own record lists doubts.", "r²SCAN+rVV10": 3.16, "PBEsol": 3.59, "rev-vdW-DF2": 3.39}, {"member": "Ta", "note": "The surface reacts, and a lower structure may well have been missed.", "r²SCAN+rVV10": 2.03, "PBEsol": 2.16, "rev-vdW-DF2": 1.92}, {"member": "Ti", "note": "The surface reacts, and a lower structure may well have been missed.", "r²SCAN+rVV10": 0.77, "PBEsol": 0.86, "rev-vdW-DF2": 0.79}, {"member": "W", "note": "A reacted structure lies 0.3 eV lower in r²SCAN+rVV10. Its own record lists doubts.", "r²SCAN+rVV10": 3.96, "rev-vdW-DF2": 3.77}, {"member": "Zn", "r²SCAN+rVV10": 1.13, "PBEsol": 1.15, "rev-vdW-DF2": 0.81}], "agreement": {"margin": 0.04, "all methods": {"on_each_member's_sign": {"agree": 20, "disagree": 0}, "on_each_pair's_order": {"agree": 179, "disagree": 2, "too_close_to_tell": 9}}, "rev-vdW-DF2 against r²SCAN+rVV10": {"on_each_member's_sign": {"agree": 20, "disagree": 0}, "on_each_pair's_order": {"agree": 179, "disagree": 1, "too_close_to_tell": 10}, "mean_difference": -0.0465, "mean_absolute_difference_as_percent_of_the_mean_size": 4.8, "mean_absolute_difference_in_changes_between_members_as_percent_of_their_mean_size": 12.7}, "PBEsol against r²SCAN+rVV10": {"on_each_member's_sign": {"agree": 17, "disagree": 0}, "on_each_pair's_order": {"agree": 129, "disagree": 2, "too_close_to_tell": 5}, "mean_difference": 0.147, "mean_absolute_difference_as_percent_of_the_mean_size": 7.5, "mean_absolute_difference_in_changes_between_members_as_percent_of_their_mean_size": 12.5}}}]}